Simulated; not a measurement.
{"formula": "SrSb2O4", "space_group": "C2/m", "property": "effective masses", "method": {"name": "r²SCAN+rVV10 without spin–orbit coupling or phonons, as the bare bands' conductivity masses, averaged over each edge's carriers at 300 K", "program": "The DFT code and BoltzTraP2 26.3.1", "known_error": "In our tests against HSE06 with spin–orbit coupling, r²SCAN's mean masses were 8% off for the electrons of 12 semiconductors and 13% off for the holes of nine, which were mostly too light."}, "notes": ["The layers lie in the bc plane.", "A carrier's mass is the harmonic mean over directions.", "The distance to the next band is the least at one k-point, among the states within 0.1 eV of the edge.", "Spin–orbit coupling on its heavy atoms can change the masses markedly.", "Coordinates of k are in the reciprocal axes of the conventional cell.", "The remaining notes are on the crystal's structure and ground state.", "The gap in r²SCAN+rVV10 is typically 20 to 30% too narrow, by our tests."], "caution": "The crystal's structure or ground state is in some doubt; see the notes after the results.", "values": {"electron_mass_mₑ": 1.5, "electron_masses_by_direction_mₑ": {"along c": 0.97, "along b": 1.2, "normal to the bc plane": 6.9}, "electron_mass_within_layers_mₑ": 1.1, "electron_density_of_states_mass_mₑ": 2.7, "effective_density_of_conduction_states_at_300_K_per_cm3": 1.1e+20, "conduction_bottom_at": "near k = (0.01, 0.43, −0.5)", "distance_to_the_next_conduction_band_eV": 0.01, "hole_mass_mₑ": 1.7, "hole_masses_by_direction_mₑ": {"along b": 0.81, "at 3° from c": 2.8, "at 3° from the normal to the bc plane": 8.6}, "hole_mass_within_layers_mₑ": 1.2, "hole_density_of_states_mass_mₑ": 2.6, "effective_density_of_valence_states_at_300_K_per_cm3": 1.1e+20, "valence_top_at": "zone-boundary point k = (1, 0, 0)", "distance_to_the_next_valence_band_eV": 0.11}, "structure": {"cell": {"a": 19.33, "b": 4.161, "c": 6.302, "beta": 97.08}, "sites": [["Sr", "4i", 0.2437, 0, 0.2526], ["Sb", "4i", 0.0947, 0, 0.8582], ["Sb", "4i", 0.413, 0, 0.7183], ["O", "4i", 0.0986, 0, 0.1835], ["O", "4i", 0.1937, 0, 0.8608], ["O", "4i", 0.3163, 0, 0.605], ["O", "4i", 0.4044, 0, 0.0376]], "relaxed_in": "r²SCAN+rVV10", "starting_structure": "a guess, made by putting other elements into another crystal's structure, and relaxing or resizing it with learned potentials"}, "ground_state": {"method": "r²SCAN+rVV10", "program": "dft", "energy_above_hull_meV_per_atom": 6, "magnetic_order": "none"}, "notes_on_the_results": {"notes": ["The remaining notes are on the crystal's structure and ground state.", "Learned potentials relaxed some other structures of this formula and put them higher, and DFT didn't calculate them, so one may still be lower."]}, "run_times": {"this_property": ["r²SCAN+rVV10 single point with band energies, 5 runs (14 atoms, 36 k-points): from 10 s (bands at 69 k-points) to 14 s (bands at 320 k-points) on 16 vCPUs, summing to 64 s.", "r²SCAN+rVV10 single point with band energies (14 atoms, 36 k-points, bands at 1 k-point): 10 s on 4 vCPUs (AMD EPYC).", "BoltzTraP2, band interpolation and Boltzmann transport (14 atoms, 5 bands, 583 irreducible k-points): 6 s on 4 vCPUs (AMD EPYC).", "Together these used 18 vCPU-minutes."]}}